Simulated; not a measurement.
{"formula": "TiNbMn", "space_group": "Imma", "property": "magnetic ground state among collinear orders", "method": {"name": "r²SCAN", "program": "dft", "known_error": "On metals of V to Ni other than oxides and halides in our tests, it told rightly whether a magnet has a net moment or is an antiferromagnet in 82 of 96, made strong magnets' net moments 14% too large on average, and gave moments to 13 of 22 that have no magnetic order. Its competing phases and elements may have used any of our builds. Put on one zero, their energies agreed within 0.13 meV per atom in nine of ten, but about one magnetic run in fifty ended in another state."}, "notes": ["The moments are spins alone, and a site's is that within a sphere whose radius is about 0.4 of its atom's shortest bond.", "The polarisation is averaged over about 0.1 eV.", "Moments that are too large can reverse the polarisation's sign, as they do in iron.", "In our tests r²SCAN made most magnetic metals' net moments too large, a few by over half. A weak moment can be several times too large, and even a large one may not be real."], "caution": "Some of these results are doubtful; see the notes after them.", "structure": {"cell": {"a": 5.242, "b": 5.272, "c": 7.059}, "sites": [["Ti", "4e", 0, 0.25, 0.6189], ["Nb", "4a", 0, 0, 0], ["Mn", "4c", 0.25, 0.25, 0.25]], "relaxed_in": "r²SCAN", "starting_structure": "a guess, made by putting other elements into a known structure and scaling its cell"}, "values": {"magnetic_order": "ferrimagnetic", "kind_of_order_is_decided_in_this_method": true, "net_moment_μB_per_formula_unit": 0.58, "magnetisation_T": 0.14, "site_moments_μB": {"Ti": -0.88, "Nb": -0.4, "Mn": 2.37}, "spin_polarisation_at_fermi_level_percent": 31, "list_of_orders": [{"order": "the ground state's order (spins opposed in none of the Mn–Mn pairs at 2.62 Å, all of the Mn–Ti pairs at 2.92 Å, all at 3.09 Å and none of the Mn–Mn pairs at 4.41 Å)", "energy_meV_per_magnetic_atom": 0}, {"order": "spins opposed in none of the Mn–Mn pairs at 2.62 Å, none of the Mn–Ti pairs at 2.92 Å, all at 3.09 Å and all of the Mn–Mn pairs at 4.41 Å (0.3 μB on Ti)", "energy_meV_per_magnetic_atom": 80}, {"order": "spins opposed in none of the Mn–Mn pairs at 2.62 Å, all of the Mn–Ti pairs at 2.92 Å, half at 3.09 Å and half of the Mn–Mn pairs at 4.41 Å (0.5 μB on Ti)", "energy_meV_per_magnetic_atom": 89}, {"order": "spins opposed in all of the Mn–Mn pairs at 2.62 Å and none at 4.41 Å (no moment on Ti)", "energy_meV_per_magnetic_atom": 132}]}, "ground_state": {"method": "r²SCAN", "program": "dft", "energy_above_hull_meV_per_atom": 141}, "notes_on_the_results": {"notes": ["By their coarse meshes of k-points, the list's energies can be several meV off.", "This is the lowest state found from 18 collinear starts. The list's distances and energies, per Mn, are from rougher runs with fewer k-points, on the structure relaxed from parallel spins. Some spins of a parallel start turned over by themselves, so there is no relaxed parallel state to compare with. The list leaves out further states, from +122 up."]}}